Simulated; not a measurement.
{"material": "F-43m GaSb(111)A on R-3m GeSb₂Te₄(0001)", "family": "junctions of semiconductors and insulators", "design": {"substrate": "GeSb2Te4", "film": "GaSb", "fit": 1}, "method": "One abrupt interface between two stoichiometric slabs in vacuum, at 0 K, with the film strained to the substrate. Indices are on the axes of each space group's standard setting. Each crystal was relaxed beforehand in r²SCAN+rVV10 in VASP. The learned potential PET-MAD ranked its faces and endings, and with D3 chose the arrangement, and but for magnetic metals and some other magnets set the film's thinning and inner displacements and each slab's far face, which DFT holds as they are. r²SCAN+rVV10 in our DFT code (PAW, 480 eV, dipole correction) relaxed up to 6 Å on each side of the interface, and the same atoms of each slab alone, for up to three pairs of endings. The values are those of the pair with the highest work of separation less the cost of its two cuts, which is the potential's less what the bare slabs gain in DFT. Band edges are those of the unstrained bulk crystals in HSE06, plus any spin–orbit shift, lined up by the atoms' potentials in each slab's middle, and followed to the interface along any field there. The spin–orbit shifts of GeSb₂Te₄ are HSE06's own, on that build. They're how far the whole zone's edges move, against the mean potential, when the coupling is turned on. The spin–orbit shifts of GaSb are from r²SCAN in VASP.", "check_against_measurements": {"summary": "The valence offsets were compared with published measurements on 103 pairs, whatever face was measured, and the conduction offsets on 40, many of them derived from measured gaps. They were 0.91 and 0.93 eV off (root mean square). Half of the valence offsets were within 0.38 eV, but 19 missed by over 1 eV, and the worst by 3.9 eV. Sorted afterwards, those with a face that is said to be made neutral by a partly filled plane, or with a warning of a field, did no better than predicting no change, and those with a gap of over 6 eV were about 1.2 eV off. The work and the dipole are unchecked. About a fifth of the library was added after this comparison: most of its magnets, ordered alloys and semimetals, every crystal of over 24 atoms, and those with Pr, Nd or a noble gas.", "properties": {"valence offset": {"bar": "missed, with a mean error in a change of 0.92 eV, against a bar of 0.35 and 1.76 for predicting no change", "least_change_taken_as_resolved": "0.95 eV"}, "conduction offset": {"bar": "missed, with a mean error in a change of 0.70 eV, against a bar of 0.35 and 1.42 for predicting no change", "least_change_taken_as_resolved": "0.95 eV"}}}, "known_limit": "Our DFT code often warns that a k-mesh, which is shifted off Γ, lacks the crystal's symmetry. For 107 bulk crystals with that warning, the HSE06 gaps were within 0.1 eV of VASP's. Its effect on the slabs is untested.", "warnings": ["GeSb₂Te₄ is a small ordered cell, which stands for a crystal whose mixed atoms are usually disordered. Its gap and band edges may differ from a random one's by a few tenths of an eV.", "Nothing tests how far the two crystals would react in time, or whether this interface could be grown. Other faces, endings or oxygen contents can give very different values."], "caution": "Some of these results are doubtful; see the notes after them.", "substrate": {"formula": "GeSb2Te4", "space_group": "R-3m", "lattice_lengths_A": [4.26, 4.26, 41.25], "face": "(0001)", "cells_in_the_ending": 1, "outer_planes_before_relaxing": "Te, Sb at 1.7 Å", "on_the_relaxed_bare_face": "each element's outermost atom lies at a depth of 0.0 Å for Te, 1.7 Å for Sb and 5.4 Å for Ge", "hse06_gap_eV": 0.12, "r2scan_rvv10_gap_without_spin_orbit_coupling_eV": 0.31, "spin_orbit_coupling_included": true, "bare_ionisation_energy_eV": 4.61, "bare_electron_affinity_eV": 4.48}, "film": {"formula": "GaSb", "space_group": "F-43m", "lattice_lengths_A": [6.11, 6.11, 6.11], "face": "(111)A", "cells_in_the_ending": 4, "outer_planes_before_relaxing": "Ga₃, Sb₄ at 0.9 Å", "on_the_relaxed_bare_face": "each element's outermost atom lies at a depth of 0.0 Å for Ga and 0.0 Å for Sb", "note": "The lattice lengths are the unstrained crystal's, and the bare levels the strained film's.", "hse06_gap_eV": 0.61, "r2scan_rvv10_gap_without_spin_orbit_coupling_eV": 0.49, "spin_orbit_coupling_included": true, "bare_ionisation_energy_eV": 4.13, "bare_electron_affinity_eV": 3.51}, "fit": "4 cells of GaSb(111)A on 4 of GeSb₂Te₄(0001), with [1-10] along [1-210], in 62.9 Å² and 112 atoms; the film is strained by −1.4% and −1.4% in the plane and +0.8% along its normal", "values": {"valence_offset_eV": null, "conduction_offset_eV": null, "work_of_separation_J_per_m2": 0.45, "shortest_distance_across_A": 2.89, "interface_dipole_eV": null, "alignment": null}, "standard_errors": {"valence_offset_eV": null, "conduction_offset_eV": null, "interface_dipole_eV": null}, "definitions": {"valence_offset_eV": "The film's valence edge less the substrate's.", "conduction_offset_eV": "The film's conduction edge less the substrate's.", "work_of_separation_J_per_m2": "The energy to part the interface into two relaxed slabs, with the film still strained.", "shortest_distance_across_A": "The shortest distance between an atom of the substrate and one of the film.", "interface_dipole_eV": "How far joining raises the film's levels against the substrate's, from where a common vacuum level puts them.", "standard_errors": "Rough allowances for tied endings, a field in a slab, charge in r²SCAN's bands or a semimetal's gap on the k-mesh. They aren't statistical, and leave out the method's own error."}, "search": ["the learned potential PET-MAD, with D3's dispersion, relaxed 32 placings of 2 pairs of endings, and has a work of separation of 0.57 J/m² for this one", "GeSb₂Te₄ ends, before relaxing and in one cell of its face, in Te, Sb at 1.7 Å", "GaSb(111)A is made neutral by a partly filled outer plane, and ends, before relaxing and in 4 cells of its face, in Ga₃, Sb₄ at 0.9 Å"], "other_endings": null, "bonding": "shortest distance across 2.89 Å (Ga–Te, the film's atom first); contacts within 1.17 times their covalent radii and 0.7 Å of both atoms' shortest: Ga–Te 4.8 per nm² at 2.89–2.93 Å", "structure": {"cell_A": [[8.52, 0.0, 0.0], [-4.26, 7.378, 0.0], [0.0, 0.0, 64.0]], "symbols": "Te Sb Te Ge Te Sb Te Te Sb Te Ge Te Sb Te Te Sb Te Ge Te Sb Te Te Sb Te Ge Te Sb Te Te Sb Te Ge Te Sb Te Te Sb Te Ge Te Sb Te Te Sb Te Ge Te Sb Te Te Sb Te Ge Te Sb Te Ga Sb Sb Sb Sb Ga Ga Ga Ga Sb Sb Sb Sb Ga Ga Ga Ga Sb Sb Sb Sb Ga Ga Ga Ga Sb Sb Sb Sb Ga Ga Ga Ga Sb Sb Sb Sb Ga Ga Ga Ga Sb Sb Sb Sb Ga Ga Ga Ga Sb Sb Sb Sb Ga Ga Ga", "substrate_atoms": 56, "positions_from_the_learned_potential_A": [[0.0, 2.46, 6.76], [2.14, 1.23, 8.46], [0.0, 0.0, 10.47], [-0.0, 2.46, 12.13], [2.13, 1.23, 13.82], [2.13, 3.69, 15.82], [-0.0, 2.46, 17.52], [2.13, 1.23, 20.48], [0.0, 0.0, 22.18], [0.0, 2.46, 24.19], [2.13, 1.23, 25.88], [2.13, 3.69, 27.58], [0.06, 2.42, 29.55], [2.13, 1.23, 31.32], [-2.13, 6.15, 6.76], [0.01, 4.92, 8.46], [-2.13, 3.69, 10.47], [-2.13, 6.15, 12.13], [-0.0, 4.92, 13.82], [-0.0, 7.38, 15.82], [-2.13, 6.15, 17.52], [-0.0, 4.92, 20.48], [-2.13, 3.69, 22.18], [-2.13, 6.15, 24.19], [-0.0, 4.92, 25.88], [4.26, 0.0, 27.58], [-2.13, 6.22, 29.54], [-0.01, 4.93, 31.24], [4.26, 2.46, 6.76], [6.4, 1.23, 8.46], [4.26, 0.0, 10.47], [4.26, 2.46, 12.13], [6.39, 1.23, 13.82], [6.39, 3.69, 15.82], [4.26, 2.46, 17.52], [6.39, 1.23, 20.48], [4.26, 0.0, 22.18], [4.26, 2.46, 24.19], [6.39, 1.23, 25.88], [-2.13, 3.69, 27.56], [4.19, 2.42, 29.54], [6.38, 1.24, 31.24], [2.13, 6.15, 6.76], [4.27, 4.92, 8.46], [2.13, 3.69, 10.47], [2.13, 6.15, 12.13], [4.26, 4.92, 13.82], [4.26, 7.38, 15.82], [2.13, 6.15, 17.52], [4.26, 4.92, 20.48], [2.13, 3.69, 22.18], [2.13, 6.15, 24.19], [4.26, 4.92, 25.88], [8.52, 0.0, 27.57], [2.13, 6.15, 29.55], [4.26, 4.92, 31.24], [2.14, 6.14, 57.24], [2.15, 3.79, 55.81], [-2.11, 3.69, 56.06], [4.19, 7.33, 55.82], [0.1, 7.33, 55.81], [2.14, 1.23, 55.18], [6.41, 1.36, 54.86], [4.39, 4.86, 54.86], [-0.09, 4.86, 54.86], [2.14, 1.24, 52.37], [6.4, 1.24, 52.22], [4.28, 4.92, 52.22], [0.01, 4.92, 52.22], [-2.12, 6.16, 51.35], [2.14, 6.16, 51.35], [4.27, 2.47, 51.35], [0.01, 2.47, 51.35], [-2.12, 6.16, 48.71], [2.14, 6.16, 48.71], [4.27, 2.47, 48.71], [0.01, 2.47, 48.71], [-2.12, 3.7, 47.8], [2.14, 3.7, 47.8], [4.27, 0.01, 47.8], [0.01, 0.01, 47.8], [-2.12, 3.7, 45.15], [2.14, 3.7, 45.15], [4.27, 0.01, 45.15], [0.01, 0.01, 45.15], [6.4, 1.24, 44.24], [2.14, 1.24, 44.24], [0.01, 4.93, 44.24], [4.27, 4.93, 44.24], [6.4, 1.24, 41.6], [2.14, 1.24, 41.6], [0.01, 4.93, 41.6], [4.27, 4.93, 41.6], [2.14, 6.16, 40.69], [-2.12, 6.16, 40.69], [0.01, 2.47, 40.69], [4.27, 2.47, 40.69], [2.14, 6.16, 38.03], [-2.12, 6.17, 38.07], [0.02, 2.46, 38.07], [4.25, 2.46, 38.07], [2.13, 3.7, 37.08], [-2.13, 3.7, 37.2], [0.01, 0.01, 37.09], [4.26, 0.01, 37.09], [2.13, 3.37, 34.46], [-2.13, 3.7, 34.56], [0.29, 0.18, 34.47], [3.96, 0.18, 34.46], [6.39, 1.09, 34.05], [4.13, 5.0, 34.05], [0.13, 5.02, 34.05]], "relaxed_positions_A": [[0.0, 2.46, 6.76], [2.14, 1.23, 8.46], [0.0, 0.0, 10.47], [0.0, 2.46, 12.13], [2.13, 1.23, 13.82], [2.13, 3.69, 15.82], [0.0, 2.46, 17.52], [2.13, 1.23, 20.48], [0.0, 0.0, 22.18], [0.0, 2.46, 24.19], [2.13, 1.23, 25.88], [2.15, 3.68, 27.56], [0.03, 2.44, 29.52], [2.12, 1.23, 31.3], [-2.13, 6.15, 6.76], [0.01, 4.92, 8.46], [-2.13, 3.69, 10.47], [-2.13, 6.15, 12.13], [0.0, 4.92, 13.82], [0.0, 7.38, 15.82], [-2.13, 6.15, 17.52], [0.0, 4.92, 20.48], [-2.13, 3.69, 22.18], [-2.13, 6.15, 24.19], [0.0, 4.92, 25.88], [4.27, -0.01, 27.57], [-2.14, 6.21, 29.53], [0.01, 4.91, 31.24], [4.26, 2.46, 6.76], [6.4, 1.23, 8.46], [4.26, 0.0, 10.47], [4.26, 2.46, 12.13], [6.39, 1.23, 13.82], [6.39, 3.69, 15.82], [4.26, 2.46, 17.52], [6.39, 1.23, 20.48], [4.26, 0.0, 22.18], [4.26, 2.46, 24.19], [6.39, 1.23, 25.88], [-2.12, 3.68, 27.53], [4.21, 2.44, 29.53], [6.4, 1.23, 31.24], [2.13, 6.15, 6.76], [4.27, 4.92, 8.46], [2.13, 3.69, 10.47], [2.13, 6.15, 12.13], [4.26, 4.92, 13.82], [4.26, 7.38, 15.82], [2.13, 6.15, 17.52], [4.26, 4.92, 20.48], [2.13, 3.69, 22.18], [2.13, 6.15, 24.19], [4.26, 4.92, 25.88], [8.53, -0.01, 27.56], [2.11, 6.16, 29.54], [4.28, 4.91, 31.24], [2.15, 6.13, 57.23], [2.16, 3.78, 55.8], [-2.1, 3.68, 56.05], [4.2, 7.32, 55.81], [0.11, 7.32, 55.81], [2.16, 1.22, 55.18], [6.42, 1.35, 54.85], [4.41, 4.85, 54.85], [-0.08, 4.85, 54.85], [2.15, 1.23, 52.37], [6.41, 1.23, 52.22], [4.29, 4.91, 52.22], [0.02, 4.91, 52.21], [-2.11, 6.15, 51.35], [2.15, 6.15, 51.35], [4.28, 2.46, 51.35], [0.02, 2.46, 51.35], [-2.11, 6.15, 48.7], [2.15, 6.15, 48.7], [4.28, 2.46, 48.7], [0.02, 2.46, 48.7], [-2.11, 3.69, 47.79], [2.15, 3.69, 47.79], [4.28, -0.0, 47.79], [0.02, -0.0, 47.79], [-2.11, 3.69, 45.15], [2.15, 3.69, 45.15], [4.28, -0.0, 45.15], [0.02, -0.0, 45.15], [6.41, 1.23, 44.24], [2.15, 1.23, 44.24], [0.02, 4.92, 44.24], [4.28, 4.92, 44.24], [6.41, 1.23, 41.59], [2.15, 1.23, 41.59], [0.02, 4.92, 41.59], [4.28, 4.92, 41.59], [2.15, 6.15, 40.68], [-2.11, 6.15, 40.68], [0.02, 2.46, 40.68], [4.28, 2.46, 40.68], [2.13, 6.16, 38.01], [-2.12, 6.16, 38.05], [0.04, 2.45, 38.05], [4.26, 2.46, 38.05], [2.15, 3.69, 37.09], [-2.1, 3.69, 37.19], [0.02, -0.0, 37.09], [4.26, 0.02, 37.08], [2.18, 3.35, 34.44], [-2.06, 3.66, 34.53], [0.32, 0.14, 34.44], [3.89, 0.22, 34.43], [6.39, 1.02, 34.16], [4.2, 4.96, 34.12], [0.19, 5.04, 34.16]], "largest_force_eV_per_A": 0.055}, "notes_on_the_results": {"warnings": ["Spin–orbit coupling may close or invert GeSb₂Te₄'s gap, so its edges may be out by a few tenths of an eV.", "Alone, the slab of GaSb carries a field, by which its bare levels were moved 0.14 eV.", "Alone, the slab of GaSb has states deep in its gap, as a face that isn't fully reconstructed does. Its bare levels, the dipole and the work may therefore be far from a real surface's, and so may the line-up where the crystals hardly bond.", "The comparison with measurements had no search of the whole zone, and took every spin–orbit shift from r²SCAN, so it doesn't test how the edges of GeSb₂Te₄ are found here."], "why_null": "Values of valence_offset_eV, conduction_offset_eV, interface_dipole_eV, alignment and other_endings that aren't known to be sound are left out."}, "run_times": ["structure search with the learned potential PET-MAD and D3 (112 atoms): 374 s on 16 vCPUs (AMD EPYC).", "r²SCAN+rVV10 potentials and edges of a bulk crystal in our DFT code, 2 runs (2 to 7 atoms): 4 to 18 s each on 16 vCPUs (AMD EPYC, Intel Xeon).", "HSE06 band edges of a bulk crystal in our DFT code, 2 runs (2 to 7 atoms): 8 to 31 s each on 16 vCPUs (AMD EPYC).", "r²SCAN+rVV10 relaxation of a slab in our DFT code, 5 runs (56 to 112 atoms): 43 to 285 s each on 16 vCPUs (AMD EPYC, Intel Xeon).", "r²SCAN+rVV10 single point of a slab in our DFT code, 5 runs (56 to 112 atoms): 43 to 334 s each on 16 vCPUs (AMD EPYC, Intel Xeon).", "HSE06 band edges of GeSb₂Te₄, at listed points and over the zone, in our DFT code (7 atoms): 35 s on 16 vCPUs (Intel Xeon).", "HSE06 band edges of GeSb₂Te₄ over the zone, without and with spin–orbit coupling, each started from r²SCAN, in our DFT code (7 atoms): 131 s on 16 vCPUs (Intel Xeon).", "HSE06 band edges of GaSb, at listed points and over the zone, in our DFT code (2 atoms): 11 s on 16 vCPUs (AMD EPYC)."]}